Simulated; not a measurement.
{"title": "Diffusion of Ir through ε-TaN, as an interstitial", "series": ["Guests in ε-TaN, between the sites", "Ir in conducting nitrides, between the sites"], "method": "Plane-wave PAW DFT in our DFT code, in a neutral periodic cell of the ideal crystal, of fixed size, at 0 K, with no zero-point energy or spin–orbit coupling. The learned potential PET-OMat-S 1.0 proposed starting structures, and gives none of the values. r²SCAN relaxed them with quicker settings: a 2×2×2 k-mesh, a smearing of 0.2 eV, coarser grids, larger cores for a host's late metals, and plane waves that fade out around 390 eV. r²SCAN's energies are single points at those structures, on a 5×4×4 mesh (interpolated from a coarser one) with that cutoff at 570 eV and a search for lower electronic and magnetic states, and are extrapolated from a smearing of 0.1 eV to none. PBEsol, RPBE and optB86b-vdW gave single points on the coarse mesh, with spin only where r²SCAN has moments and with those structures stretched to each one's own lattice, and take r²SCAN's correction for the mesh. Tantalum has 13 valence electrons.", "search": "The potential found 17 forms and tried 98 paths between them. r²SCAN then made 36 relaxations, screened the saddles that could matter by single points, and made 36 climbing-image elastic bands, from bent starts. No saddle's vibrations were calculated. The search lets the guest push out a host atom that stays near, but adds no other defect to the ideal crystal. This is diffusion through the perfect lattice, while in a real film grain boundaries are often much faster.", "definitions": "The migration barrier is the highest saddle of the lowest path found on which the guest can travel without end, over the defect's lowest form. The highest saddle over the guest's own element is the solution energy plus the barrier. The guest comes from face-centred cubic Ir. A relaxation volume is by how much the defect would swell the crystal at a fixed shape (which the bulk modulus also assumes), and directions are on the conventional cell's three axes.", "known_errors": "Interstitials' barriers in compounds haven't been checked against measurements. In tests, a final mesh 1.6 times as dense moved 9 barriers by 0.01 eV on average (0.4% of their size, and 0.03 eV at most), and 21 vacancies' formation energies by 0.03 eV on average (1.4% of their size, and 0.13 eV at most). Cells of twice the size moved 14 barriers by 0.09 eV on average (3.0% of their size, and 0.39 eV at most), and 12 vacancies' formation energies by 0.07 eV on average (2.3% of their size, and 0.29 eV at most). VASP in our DFT code's place moved 7 barriers by 0.01 eV on average (0.3% of their size, and 0.02 eV at most), and 4 vacancies' formation energies by 0.01 eV on average (0.3% of their size, and 0.02 eV at most). The search can miss a lower path or form. Of 53 routes that a test searched again, twice as hard and with other potentials, 4 ended with a saddle or a resting form over 0.1 eV lower, and 2 with one that much higher, by up to 23% of the barrier. ", "host": {"name": "ε-TaN", "structure": "the hexagonal ε phase", "space_group": "P-62m (189)", "r²SCAN lattice constants, Å": [5.201, 5.201, 2.909], "r²SCAN bulk modulus, GPa": 324, "supercell": "270 sites, at least 14.55 Å from their images", "formation energy, eV per atom": {"r²SCAN": -1.35, "PBEsol": -1.34, "RPBE": -0.98, "optB86b-vdW": -1.34}, "r²SCAN mean Bader charges, e": {"Ta": 1.72, "N": -1.72}, "r²SCAN chemical potentials, in eV from the pure elements'": {"Ta-rich": {"Ta": 0.0, "N": -2.7}, "N-rich": {"Ta": -2.7, "N": 0.0}}}, "values": {"migration barrier, eV": {"r²SCAN": 3.12, "PBEsol": 2.82, "RPBE": 2.95, "optB86b-vdW": 2.87}, "solution energy, eV": {"r²SCAN": 7.87, "PBEsol": 7.87, "RPBE": 7.36, "optB86b-vdW": 7.64}, "highest saddle over the guest's own element, eV": {"r²SCAN": 11.0, "PBEsol": 10.69, "RPBE": 10.31, "optB86b-vdW": 10.51}, "directions": "That barrier is for travel along [0 0 1] or any equivalent.", "migration barrier in all three dimensions (an upper bound), eV": {"r²SCAN": 3.96, "PBEsol": 3.78, "RPBE": 3.58, "optB86b-vdW": 3.73}, "agreement": "r²SCAN, PBEsol, RPBE and optB86b-vdW put the migration barrier from 2.82 to 3.12 eV, a spread of 10% of r²SCAN's value."}, "rates": {"about": "Each is log₁₀ of a rate in s⁻¹, as ν exp(−E/kT) with that functional's energy. ν is 4.2 THz, the frequency in a sine-shaped well of the limiting hop's r²SCAN height, length and mass. That leaves out the entropy and the number of equivalent hops, which can add two or more decades, and an error of 0.1 eV is 0.75 decades at 400 °C.", "one interstitial's passages over the highest saddle": {"100 °C": {"r²SCAN": -29.6, "PBEsol": -25.5, "RPBE": -27.2, "optB86b-vdW": -26.2}, "400 °C": {"r²SCAN": -10.8, "PBEsol": -8.5, "RPBE": -9.5, "optB86b-vdW": -8.9}, "800 °C": {"r²SCAN": -2.0, "PBEsol": -0.6, "RPBE": -1.2, "optB86b-vdW": -0.9}}}, "the lowest form, in r²SCAN": {"form": "The guest lies off the sites, 0.94 Å from the nearest. Empty or shared site: N (0.9 Å from the guest). An atom of N (3.1 Å from the guest) lies off the sites, 2.0 Å from an atom of Ta.", "guest's nearest atoms' distances, Å": {"Ta": [2.25, 2.37, 2.37, 2.65, 2.89, 2.89], "N": [2.29]}, "guest's Bader charge, e": -1.52, "guest's Bader volume, Å³": 20.1, "guest's moment, μB": 0.0, "relaxation volume, Å³": 23.1, "atoms around the guest (x y z from it, Å)": "Ta 0.99 -1.72 -1.07; N -0.31 0.53 2.21; Ta 0.92 2.05 0.77; Ta -2.23 0.22 0.77; Ta 0.74 -1.28 2.20; Ta 0.82 1.71 -2.18; Ta -1.89 0.14 -2.18; N 2.42 1.51 -0.76; N -2.52 -1.34 -0.76; N -1.16 2.00 -2.13; N 2.94 -1.32 -0.80; N -0.33 -3.21 -0.80; N 0.27 3.34 -0.69; N -3.03 1.43 -0.69; Ta 3.35 0.23 0.69; Ta -1.88 -2.79 0.69"}, "the highest saddle, in r²SCAN": {"on a hop in which": "the guest moves 1.47 Å", "guest's nearest atoms' distances, Å": {"N": [1.94, 2.23, 2.43], "Ta": [2.22, 2.52]}, "guest's Bader charge, e": -0.59, "guest's Bader volume, Å³": 17.0, "guest's moment, μB": 0.0, "relaxation volume, Å³": 20.7, "atoms around the guest (x y z from it, Å)": "N -0.32 1.84 0.54; Ta 1.63 -0.94 1.17; N -0.14 -2.15 0.56; N -2.35 -0.24 0.57; Ta -1.88 1.40 -0.93; Ta 0.93 -0.25 -2.39; Ta -1.74 -1.80 -0.89; N -0.13 1.56 -2.40; Ta -1.75 1.28 2.01; Ta 0.90 2.76 -0.91; N -0.09 -2.04 -2.34; Ta -1.69 -1.77 2.03; N -2.27 -0.24 -2.35; N 3.36 -0.25 0.56"}, "path": {"about": "Energies here are r²SCAN's with the quicker settings, over form A, which is the lowest with the final ones. These hops can be repeated without end, and each round advances the guest by 2.91 Å along [0 0 1] on average.", "forms": {"A": {"energy, eV": 0.0, "form": "The guest lies off the sites, 0.94 Å from the nearest. Empty or shared site: N (0.9 Å from the guest). An atom of N (3.1 Å from the guest) lies off the sites, 2.0 Å from an atom of Ta."}, "B": {"energy, eV": -0.01, "form": "The guest is on a site of N, 0.43 Å from its centre. An atom of N (2.1 Å from the guest) lies off the sites, 2.05 Å from an atom of Ta."}, "C": {"energy, eV": 1.74, "form": "The guest lies off the sites, 1.57 Å from the nearest."}, "D": {"energy, eV": 1.51, "form": "The guest lies off the sites, 1.47 Å from the nearest. Empty or shared site: Ta (1.5 Å from the guest). An atom of Ta (2.2 Å from the guest) lies off the sites, 2.01 Å from an atom of N."}, "E": {"energy, eV": 2.94, "form": "The guest lies off the sites, 1.25 Å from the nearest. Empty or shared site: Ta (1.2 Å from the guest). An atom of Ta (2.2 Å from the guest) lies off the sites, 1.92 Å from an atom of N."}}, "hops": [{"from": "B", "to": "C", "in which": "an atom of N moves 1.83 Å and the guest moves 1.34 Å", "top, eV": 2.25}, {"from": "C", "to": "D", "in which": "an atom of N moves 0.88 Å", "top, eV": 1.86}, {"from": "D", "to": "E", "in which": "the guest moves 1.47 Å", "top, eV": 3.04}, {"from": "E", "to": "D", "in which": "the guest moves 1.6 Å", "top, eV": 3.04}, {"from": "D", "to": "C", "in which": "an atom of N moves 0.88 Å", "top, eV": 1.86}, {"from": "C", "to": "B", "in which": "an atom of N moves 1.83 Å and the guest moves 1.34 Å", "top, eV": 2.25}]}, "run_times": ["r²SCAN relaxation of the perfect supercell, in our DFT code (270 atoms): 568 s on 16 vCPUs (AMD EPYC).", "r²SCAN single points at the full cutoff, on the fine mesh with a search for lower electronic states, and on the coarse mesh, in our DFT code, 6 runs (270 to 271 atoms): 78 to 114 s each on one H100.", "single points in PBEsol, RPBE, optB86b-vdW, in our DFT code (270 atoms): 3,895 s on 16 vCPUs (Intel Xeon).", "relaxations of a reference crystal or molecule in each functional, in our DFT code, 8 runs (1 to 6 atoms): 7 to 68 s each on 8 vCPUs (AMD EPYC, Intel Xeon).", "a search for forms and paths with the learned potential PET-OMat-S 1.0, which only proposes structures, 2 runs (271 atoms): 6,772 to 6,948 s each on 8 vCPUs (AMD EPYC).", "a stretch of the search for the lowest path, which is many r²SCAN relaxations and elastic bands, in our DFT code, 2 runs (271 atoms): 2,056 to 2,753 s each on one H100.", "single points in PBEsol, RPBE, optB86b-vdW, in our DFT code (271 atoms): 102 s on one H100."]}